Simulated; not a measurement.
{"material": "P-4m2 InGaAs₂(100) [zincblende (110)] on R-3 BaSnF₆(01-12)", "family": "junctions of semiconductors and insulators", "design": {"substrate": "BaSnF6", "film": "InGaAs2", "fit": 1}, "method": "One abrupt interface between two stoichiometric slabs in vacuum, at 0 K, with the film strained to the substrate. Indices are on the axes of each space group's standard setting. Each crystal was relaxed beforehand in r²SCAN+rVV10 in VASP. The learned potential PET-MAD ranked its faces and endings, and with D3 chose the arrangement, and but for magnetic metals and some other magnets set the film's thinning and inner displacements and each slab's far face, which DFT holds as they are. r²SCAN+rVV10 in our DFT code (PAW, 480 eV, dipole correction) relaxed up to 6 Å on each side of the interface, and the same atoms of each slab alone, for up to three pairs of endings. The values are those of the pair with the highest work of separation less the cost of its two cuts, which is the potential's less what the bare slabs gain in DFT. Band edges are those of the unstrained bulk crystals in HSE06, plus any spin–orbit shift from r²SCAN in VASP, lined up by the atoms' potentials in each slab's middle, and followed to the interface along any field there.", "check_against_measurements": {"summary": "The valence offsets were compared with published measurements on 103 pairs, whatever face was measured, and the conduction offsets on 40, many of them derived from measured gaps. They were 0.91 and 0.93 eV off (root mean square). Half of the valence offsets were within 0.38 eV, but 19 missed by over 1 eV, and the worst by 3.9 eV. Sorted afterwards, those with a face that is said to be made neutral by a partly filled plane, or with a warning of a field, did no better than predicting no change, and those with a gap of over 6 eV were about 1.2 eV off. The work and the dipole are unchecked. About a fifth of the library was added after this comparison: most of its magnets, ordered alloys and semimetals, every crystal of over 24 atoms, and those with Pr, Nd or a noble gas.", "properties": {"valence offset": {"bar": "missed, with a mean error in a change of 0.92 eV, against a bar of 0.35 and 1.76 for predicting no change", "least_change_taken_as_resolved": "0.95 eV"}, "conduction offset": {"bar": "missed, with a mean error in a change of 0.70 eV, against a bar of 0.35 and 1.42 for predicting no change", "least_change_taken_as_resolved": "0.95 eV"}}}, "warnings": ["Under this face, InGaAs₂'s ordered cell has planes with unlike shares of In and Ga, where a random alloy's are alike. So its bare levels and the values belong to this ordering and ending, and needn't be the alloy's.", "InGaAs₂ is a small ordered cell, which stands for a crystal whose mixed atoms are usually disordered. Its gap and band edges may differ from a random one's by a few tenths of an eV.", "Nothing tests how far the two crystals would react in time, or whether this interface could be grown. Other faces, endings or oxygen contents can give very different values."], "substrate": {"formula": "BaSnF6", "space_group": "R-3", "lattice_lengths_A": [7.32, 7.32, 7.318], "face": "(01-12)", "cells_in_the_ending": 1, "outer_planes_before_relaxing": "F, F at 0.9 Å, F at 1.3 Å, BaSn at 1.8 Å", "on_the_relaxed_bare_face": "each element's outermost atom lies at a depth of 0.0 Å for F, 1.6 Å for Sn and 1.9 Å for Ba", "hse06_gap_eV": 7.75, "r2scan_rvv10_gap_without_spin_orbit_coupling_eV": 6.27, "spin_orbit_coupling_included": true, "bare_ionisation_energy_eV": 11.05, "bare_electron_affinity_eV": 3.3}, "film": {"formula": "InGaAs2", "space_group": "P-4m2", "lattice_lengths_A": [4.129, 4.129, 5.929], "face": "(100)", "cells_in_the_ending": 1, "outer_planes_before_relaxing": "InAs, GaAs at 2.1 Å", "on_the_relaxed_bare_face": "each element's outermost atom lies at a depth of 0.0 Å for As, 0.6 Å for In and 2.2 Å for Ga", "note": "The lattice lengths are the unstrained crystal's, and the bare levels the strained film's.", "hse06_gap_eV": 0.56, "r2scan_rvv10_gap_without_spin_orbit_coupling_eV": 0.33, "spin_orbit_coupling_included": true, "bare_ionisation_energy_eV": 4.89, "bare_electron_affinity_eV": 4.33}, "fit": "3 cells of InGaAs₂(100) on 2 of BaSnF₆(01-12), with [011] along [2-1-10], in 71.4 Å² and 168 atoms; the film is strained by +1.4% and −4.1% in the plane and +1.0% along its normal", "values": {"valence_offset_eV": 6.17, "conduction_offset_eV": -1.02, "work_of_separation_J_per_m2": 0.39, "shortest_distance_across_A": 2.32, "interface_dipole_eV": 0.02, "alignment": "straddling (type I), with the lower conduction edge in InGaAs₂ and the higher valence edge in InGaAs₂"}, "standard_errors": {}, "definitions": {"valence_offset_eV": "The film's valence edge less the substrate's.", "conduction_offset_eV": "The film's conduction edge less the substrate's.", "work_of_separation_J_per_m2": "The energy to part the interface into two relaxed slabs, with the film still strained.", "shortest_distance_across_A": "The shortest distance between an atom of the substrate and one of the film.", "interface_dipole_eV": "How far joining raises the film's levels against the substrate's, from where a common vacuum level puts them."}, "search": ["the learned potential PET-MAD, with D3's dispersion, relaxed 64 placings of 2 pairs of endings, and has a work of separation of 0.46 J/m² for this one", "BaSnF₆ ends, before relaxing and in one cell of its face, in F, F at 0.9 Å, F at 1.3 Å, BaSn at 1.8 Å", "InGaAs₂ ends, before relaxing and in one cell of its face, in InAs, GaAs at 2.1 Å", "InGaAs₂'s indices are on its ordered cell's axes, and its (100) is the (110) face of its parent zincblende"], "other_endings": ["in the same DFT with InGaAs₂ ending in GaAs, InAs at 2.1 Å, which ranks 0.04 J/m² behind: valence offset +6.11 eV, conduction offset −1.08 eV, dipole +0.21 eV and work of separation 0.36 J/m², with a bare ionisation energy of 5.15 eV for InGaAs₂ and Ga–F nearest across (its joined cell's furthest atom, of F, moved 0.97 Å)"], "bonding": "shortest distance across 2.32 Å (In–F, the film's atom first); contacts within 1.17 times their covalent radii and 0.7 Å of both atoms' shortest: In–F 1.4 per nm² at 2.32 Å, As–Ba 2.8 per nm² at 3.78–3.84 Å, In–Ba 1.4 per nm² at 4.11 Å", "structure": {"cell_A": [[0.0, 7.32, 0.0], [-9.759, 0.0, 0.0], [0.0, 0.0, 57.6]], "symbols": "F F F Ba Sn F F F F F F Ba Sn F F F F F F Ba Sn F F F F F F Ba Sn F F F F F F Ba Sn F F F F F F Ba Sn F F F F F F Ba Sn F F F F F F Ba Sn F F F F F F Ba Sn F F F F F F Ba Sn F F F F F F Ba Sn F F F F F F Ba Sn F F F Ga As In As Ga As In As Ga As In As Ga As In As Ga As In As Ga As In As Ga As In As Ga As In As Ga As In As Ga As In As Ga As In As Ga As In As Ga As In As Ga As In As Ga As In As Ga As In As Ga As In As Ga As In As", "substrate_atoms": 96, "positions_from_the_learned_potential_A": [[-1.57, 6.94, 6.57], [-4.65, 1.64, 7.56], [-4.2, 5.9, 7.84], [-3.04, 3.64, 8.52], [-0.65, 7.31, 8.22], [-2.17, 1.14, 8.88], [-1.68, 5.86, 9.2], [-0.69, 3.31, 9.77], [-4.8, 0.35, 10.04], [-3.94, 5.15, 10.74], [-3.34, 2.56, 11.07], [-2.43, 7.31, 11.49], [-0.02, 3.66, 11.61], [-1.6, 4.74, 12.09], [-0.95, 2.16, 12.46], [-0.07, 6.9, 12.94], [-4.2, 4.08, 13.4], [-3.32, 1.5, 13.88], [-2.7, 6.23, 14.24], [-1.83, 3.66, 14.75], [-4.27, 0.0, 14.75], [-0.97, 1.09, 15.27], [-0.34, 5.82, 15.63], [-4.34, 3.24, 16.11], [-3.59, 0.42, 16.57], [-2.71, 5.16, 17.05], [-2.09, 2.57, 17.41], [-1.22, 0.0, 17.92], [-3.66, 3.66, 17.92], [-0.36, 4.75, 18.44], [-4.61, 2.16, 18.8], [-3.73, 6.9, 19.28], [-2.98, 4.08, 19.74], [-2.11, 1.51, 20.3], [-1.47, 6.24, 20.62], [-0.6, 3.64, 21.06], [-3.06, 7.3, 21.08], [-4.62, 1.08, 21.63], [-4.04, 5.82, 21.96], [-3.16, 3.24, 22.57], [-2.42, 0.35, 22.95], [-1.41, 5.11, 23.24], [-0.85, 2.57, 23.87], [-4.92, 0.06, 24.14], [-2.39, 3.74, 24.32], [-3.74, 5.11, 24.72], [-3.23, 2.2, 25.2], [-1.39, 4.64, 25.83], [-6.45, 6.94, 6.57], [-9.53, 1.64, 7.56], [-9.08, 5.9, 7.84], [-7.92, 3.64, 8.52], [-5.53, 7.31, 8.22], [-7.05, 1.14, 8.88], [-6.56, 5.86, 9.2], [-5.56, 3.31, 9.77], [-9.68, 0.35, 10.04], [-8.82, 5.15, 10.74], [-8.22, 2.56, 11.07], [-7.31, 7.31, 11.49], [-4.9, 3.66, 11.61], [-6.48, 4.74, 12.09], [-5.83, 2.16, 12.46], [-4.95, 6.9, 12.94], [-9.08, 4.08, 13.4], [-8.2, 1.5, 13.88], [-7.58, 6.23, 14.24], [-6.71, 3.66, 14.75], [-9.15, 0.0, 14.75], [-5.85, 1.09, 15.27], [-5.22, 5.82, 15.63], [-9.22, 3.24, 16.11], [-8.47, 0.42, 16.57], [-7.59, 5.16, 17.05], [-6.97, 2.57, 17.41], [-6.1, 0.0, 17.92], [-8.54, 3.66, 17.92], [-5.24, 4.75, 18.44], [-9.49, 2.16, 18.8], [-8.61, 6.9, 19.28], [-7.86, 4.08, 19.74], [-7.0, 1.51, 20.29], [-6.36, 6.22, 20.64], [-5.5, 3.66, 21.08], [-7.94, 7.3, 21.08], [-9.48, 1.08, 21.69], [-8.87, 5.81, 21.96], [-7.9, 3.32, 22.56], [-7.23, 0.31, 22.92], [-6.31, 5.13, 23.88], [-5.72, 2.56, 23.93], [-0.07, 7.23, 24.2], [-7.36, 3.55, 24.45], [-8.77, 4.83, 24.86], [-8.22, 1.83, 24.95], [-6.89, 3.45, 26.39], [-1.44, 0.61, 50.24], [-0.46, 5.82, 51.03], [-1.17, 4.62, 48.77], [-0.49, 2.07, 48.56], [-1.22, 0.92, 46.5], [-0.4, 5.9, 46.57], [-1.18, 4.59, 44.45], [-0.49, 2.06, 44.45], [-1.22, 0.95, 42.37], [-0.39, 5.94, 42.37], [-1.18, 4.59, 40.28], [-0.49, 2.06, 40.28], [-1.22, 0.95, 38.2], [-0.39, 5.94, 38.2], [-1.18, 4.59, 36.11], [-0.49, 2.06, 36.11], [-1.22, 0.95, 34.02], [-0.39, 5.94, 34.02], [-1.13, 4.58, 31.9], [-0.51, 2.02, 31.93], [-1.17, 0.92, 29.79], [-0.39, 5.88, 29.76], [-1.46, 4.19, 28.05], [-0.59, 1.81, 27.6], [-4.69, 3.05, 50.24], [-3.71, 0.94, 51.03], [-4.42, 7.06, 48.77], [-3.74, 4.51, 48.56], [-4.47, 3.36, 46.5], [-3.65, 1.02, 46.57], [-4.43, 7.03, 44.45], [-3.75, 4.5, 44.45], [-4.47, 3.39, 42.37], [-3.64, 1.06, 42.37], [-4.43, 7.03, 40.28], [-3.75, 4.5, 40.28], [-4.47, 3.39, 38.2], [-3.64, 1.06, 38.2], [-4.43, 7.03, 36.11], [-3.75, 4.5, 36.11], [-4.47, 3.39, 34.02], [-3.64, 1.06, 34.02], [-4.44, 7.01, 31.96], [-3.72, 4.5, 32.0], [-4.5, 3.43, 29.92], [-3.6, 1.09, 29.92], [-4.66, 6.71, 28.33], [-3.98, 4.31, 27.74], [-7.94, 5.49, 50.24], [-6.97, 3.38, 51.03], [-7.67, 2.18, 48.77], [-7.0, 6.95, 48.56], [-7.73, 5.8, 46.5], [-6.91, 3.46, 46.57], [-7.68, 2.15, 44.45], [-7.0, 6.94, 44.45], [-7.73, 5.83, 42.37], [-6.89, 3.5, 42.37], [-7.68, 2.15, 40.28], [-7.0, 6.94, 40.28], [-7.73, 5.83, 38.2], [-6.89, 3.5, 38.2], [-7.68, 2.15, 36.11], [-7.0, 6.94, 36.11], [-7.73, 5.83, 34.02], [-6.89, 3.5, 34.02], [-7.7, 2.15, 31.94], [-7.02, 6.94, 31.91], [-7.72, 5.9, 29.73], [-6.93, 3.55, 29.89], [-7.79, 2.06, 27.96], [-7.09, 6.9, 27.53]], "relaxed_positions_A": [[-1.57, 6.94, 6.57], [-4.65, 1.64, 7.56], [-4.2, 5.9, 7.84], [-3.04, 3.64, 8.52], [-0.65, 7.31, 8.22], [-2.17, 1.14, 8.88], [-1.68, 5.86, 9.2], [-0.69, 3.31, 9.77], [-4.8, 0.35, 10.04], [-3.94, 5.15, 10.74], [-3.34, 2.56, 11.07], [-2.43, 7.31, 11.49], [-0.02, 3.66, 11.61], [-1.6, 4.74, 12.09], [-0.95, 2.16, 12.46], [-0.07, 6.9, 12.94], [-4.2, 4.08, 13.4], [-3.32, 1.5, 13.88], [-2.7, 6.23, 14.24], [-1.83, 3.66, 14.75], [-4.27, 0.0, 14.75], [-0.97, 1.09, 15.27], [-0.34, 5.82, 15.63], [-4.34, 3.24, 16.11], [-3.59, 0.42, 16.57], [-2.71, 5.16, 17.05], [-2.09, 2.57, 17.41], [-1.22, 0.0, 17.92], [-3.66, 3.66, 17.92], [-0.36, 4.75, 18.44], [-4.61, 2.16, 18.8], [-3.73, 6.9, 19.28], [-2.98, 4.08, 19.74], [-2.1, 1.5, 20.27], [-1.48, 6.25, 20.58], [-0.59, 3.64, 21.12], [-3.06, 7.3, 21.09], [-4.62, 1.09, 21.61], [-4.05, 5.83, 21.93], [-3.14, 3.25, 22.54], [-2.42, 0.36, 22.94], [-1.44, 5.14, 23.19], [-0.85, 2.61, 23.82], [-4.96, 0.08, 24.2], [-2.4, 3.76, 24.31], [-3.79, 5.1, 24.63], [-3.22, 2.17, 25.11], [-1.39, 4.72, 25.76], [-6.45, 6.94, 6.57], [-9.53, 1.64, 7.56], [-9.08, 5.9, 7.84], [-7.92, 3.64, 8.52], [-5.53, 7.31, 8.22], [-7.05, 1.14, 8.88], [-6.56, 5.86, 9.2], [-5.56, 3.31, 9.77], [-9.68, 0.35, 10.04], [-8.82, 5.15, 10.74], [-8.22, 2.56, 11.07], [-7.31, 7.31, 11.49], [-4.9, 3.66, 11.61], [-6.48, 4.74, 12.09], [-5.83, 2.16, 12.46], [-4.95, 6.9, 12.94], [-9.08, 4.08, 13.4], [-8.2, 1.5, 13.88], [-7.58, 6.23, 14.24], [-6.71, 3.66, 14.75], [-9.15, 0.0, 14.75], [-5.85, 1.09, 15.27], [-5.22, 5.82, 15.63], [-9.22, 3.24, 16.11], [-8.47, 0.42, 16.57], [-7.59, 5.16, 17.05], [-6.97, 2.57, 17.41], [-6.1, 0.0, 17.92], [-8.54, 3.66, 17.92], [-5.24, 4.75, 18.44], [-9.49, 2.16, 18.8], [-8.61, 6.9, 19.28], [-7.86, 4.08, 19.74], [-7.0, 1.5, 20.26], [-6.37, 6.23, 20.59], [-5.49, 3.66, 21.15], [-7.94, 7.3, 21.09], [-9.49, 1.07, 21.67], [-8.88, 5.81, 21.94], [-7.92, 3.3, 22.5], [-7.22, 0.31, 22.9], [-6.32, 5.12, 23.71], [-5.72, 2.58, 23.84], [-0.11, 7.24, 24.28], [-7.36, 3.57, 24.39], [-8.78, 4.86, 24.76], [-8.19, 1.84, 24.87], [-6.87, 3.5, 26.3], [-1.42, 0.6, 50.16], [-0.44, 5.81, 50.95], [-1.15, 4.6, 48.69], [-0.47, 2.06, 48.48], [-1.2, 0.91, 46.42], [-0.38, 5.88, 46.49], [-1.16, 4.57, 44.37], [-0.48, 2.05, 44.37], [-1.2, 0.94, 42.29], [-0.37, 5.92, 42.29], [-1.16, 4.57, 40.2], [-0.48, 2.05, 40.2], [-1.2, 0.94, 38.12], [-0.37, 5.92, 38.12], [-1.16, 4.57, 36.03], [-0.48, 2.05, 36.03], [-1.2, 0.94, 33.95], [-0.37, 5.92, 33.95], [-1.11, 4.57, 31.83], [-0.5, 2.01, 31.84], [-1.15, 0.92, 29.71], [-0.35, 5.88, 29.68], [-1.43, 4.19, 28.02], [-0.56, 1.81, 27.51], [-4.67, 3.04, 50.16], [-3.7, 0.93, 50.95], [-4.4, 7.04, 48.69], [-3.73, 4.5, 48.48], [-4.46, 3.35, 46.42], [-3.64, 1.0, 46.49], [-4.41, 7.01, 44.37], [-3.73, 4.49, 44.37], [-4.46, 3.38, 42.29], [-3.62, 1.04, 42.29], [-4.41, 7.01, 40.2], [-3.73, 4.49, 40.2], [-4.46, 3.38, 38.12], [-3.62, 1.04, 38.12], [-4.41, 7.01, 36.03], [-3.73, 4.49, 36.03], [-4.46, 3.38, 33.95], [-3.62, 1.04, 33.95], [-4.42, 6.99, 31.89], [-3.7, 4.48, 31.9], [-4.48, 3.38, 29.85], [-3.59, 1.06, 29.83], [-4.6, 6.66, 28.23], [-3.96, 4.25, 27.66], [-7.93, 5.48, 50.16], [-6.95, 3.37, 50.95], [-7.66, 2.16, 48.69], [-6.98, 6.94, 48.48], [-7.71, 5.79, 46.42], [-6.89, 3.44, 46.49], [-7.67, 2.13, 44.37], [-6.98, 6.93, 44.37], [-7.71, 5.82, 42.29], [-6.88, 3.48, 42.29], [-7.67, 2.13, 40.2], [-6.98, 6.93, 40.2], [-7.71, 5.82, 38.12], [-6.88, 3.48, 38.12], [-7.67, 2.13, 36.03], [-6.98, 6.93, 36.03], [-7.71, 5.82, 33.95], [-6.88, 3.48, 33.95], [-7.69, 2.13, 31.88], [-7.0, 6.92, 31.82], [-7.67, 5.87, 29.63], [-6.9, 3.52, 29.82], [-7.76, 2.01, 27.9], [-7.03, 6.88, 27.4]], "largest_force_eV_per_A": 0.067}, "run_times": ["structure search with the learned potential PET-MAD and D3 (168 atoms): 513 s on 16 vCPUs (AMD EPYC).", "r²SCAN+rVV10 potentials and edges of a bulk crystal in our DFT code, 2 runs (4 to 8 atoms): 6 s each on 16 vCPUs (AMD EPYC).", "HSE06 band edges of a bulk crystal in our DFT code, 2 runs (4 to 8 atoms): 7 to 8 s each on 16 vCPUs (AMD EPYC).", "r²SCAN+rVV10 relaxation of a slab in our DFT code, 5 runs (72 to 168 atoms): 75 to 1,163 s each on 16 vCPUs (Intel Xeon).", "r²SCAN+rVV10 single point of a slab in our DFT code, 5 runs (72 to 168 atoms): 82 to 415 s each on 16 vCPUs (Intel Xeon)."]}